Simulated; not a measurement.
{"formula": "TlBa4Bi3O12", "space_group": "C2/m", "property": "plasma frequency and Fermi velocity", "method": {"name": "r²SCAN", "program": "The DFT code and BoltzTraP2 26.3.1", "known_error": "In our tests on 28 metals, its plasma frequencies missed the measured ones by 13% in the median and were mostly too high, most of all in the magnets Fe and FeSn, at 1.7 and 2.6 times the measured."}, "notes": ["BoltzTraP2 interpolated the bands from 488 irreducible k-points. The sums over the Fermi surface are at 300 K, without spin–orbit coupling. The plasma frequency is Drude's, unscreened. All electrons are taken to have one mean free path λ, which isn't calculated. Correlations that make electrons heavier are left out."], "caution": "The crystal's structure or ground state is in some doubt; see the notes after the results.", "structure": {"cell": {"a": 10.605, "b": 6.104, "c": 10.578, "beta": 108.87}, "sites": [["Tl", "2a", 0, 0, 0], ["Ba", "4i", 0.1256, 0, 0.3716], ["Ba", "4i", 0.3709, 0, 0.1186], ["Bi", "2d", 0, 0.5, 0.5], ["Bi", "4i", 0.2505, 0, 0.7512], ["O", "4i", 0.0977, 0, 0.84], ["O", "4i", 0.4031, 0, 0.6605], ["O", "8j", 0.145, 0.2429, 0.6117], ["O", "8j", 0.147, 0.254, 0.1133]], "relaxed_in": "r²SCAN", "starting_structure": "a guess, made by putting other elements into another crystal's structure, and relaxing or resizing it with learned potentials"}, "values": {"plasma_frequency_eV": 1.68, "rms_fermi_velocity_1e5_m_per_s": 4.58, "resistivity_times_mean_free_path_1e-16_ohm_m2": 90.1, "lowest_plasma_frequency_eV": 1.58, "highest_plasma_frequency_eV": 1.8, "resistivity_times_mean_free_path_along_best_axis_1e-16_ohm_m2": 67.8, "resistivity_times_mean_free_path_along_worst_axis_1e-16_ohm_m2": 150}, "ground_state": {"method": "r²SCAN", "program": "dft", "energy_above_hull_meV_per_atom": 0, "magnetic_order": "none"}, "notes_on_the_results": {"notes": ["The plasma frequency is 1.80 eV along b, 1.63 at 10° from the normal to the bc plane and 1.58 at 10° from c, with a root mean square of 1.68. On their own k-mesh, these sums have 0.083 states per eV and atom at the Fermi level.", "The resistivity times λ is 67.8 × 10⁻¹⁶ Ω m² along b, 84.0 at 2° from a and 150 at 2° from the normal to the ab plane, with a harmonic mean of 90.1.", "The remaining notes are on the crystal's structure and ground state.", "By the formula's charges, its Bi has a partly filled s shell, so in the real crystal those ions may split into two valences and open a gap. In our tests BaBiO₃, SrBiO₃ and BiO₂ were metals with one Bi site, but had gaps in lower forms with two."]}, "run_times": {"this_property": ["r²SCAN single point with band energies, 5 runs (20 atoms, 160 k-points): from 27 s (bands at 69 k-points) to 60 s (bands at 320 k-points) on 16 vCPUs (Intel Xeon), summing to 3.5 min.", "BoltzTraP2, band interpolation and Boltzmann transport, 3 runs (20 atoms, 2 bands): from 3 s (488 irreducible k-points) to 4 s (199 irreducible k-points) on 4 vCPUs (AMD EPYC), summing to 11 s.", "Together these used 57 vCPU-minutes."]}}